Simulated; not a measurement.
{"title": "Diffusion of Ta through RhSi, as an interstitial", "series": ["Guests in RhSi, between the sites", "Ta in silicides, between the sites"], "method": "Plane-wave PAW DFT in our DFT code, in a neutral periodic cell of the ideal crystal, of fixed size, at 0 K, with no zero-point energy or spin–orbit coupling. The learned potential PET-OMat-S 1.0 proposed starting structures, and gives none of the values. r²SCAN relaxed them with quicker settings: a 2×2×2 k-mesh, a smearing of 0.2 eV, coarser grids, larger cores for a host's late metals, and plane waves that fade out around 390 eV. r²SCAN's energies are single points at those structures, on a 6×6×5 mesh (interpolated from a coarser one) with that cutoff at 450 eV and a search for lower electronic and magnetic states, and are extrapolated from a smearing of 0.1 eV to none. PBEsol, RPBE and optB86b-vdW gave single points on the coarse mesh, with spin only where r²SCAN has moments and with those structures stretched to each one's own lattice, and take r²SCAN's correction for the mesh. Tantalum has 13 valence electrons.", "search": "The potential found 35 forms and tried 97 paths between them. r²SCAN then made 26 relaxations, screened the saddles that could matter by single points, and made 28 climbing-image elastic bands, from bent starts. No saddle's vibrations were calculated. The search lets the guest push out a host atom that stays near, but adds no other defect to the ideal crystal. This is diffusion through the perfect lattice, while in a real film grain boundaries are often much faster.", "definitions": "The migration barrier is the highest saddle of the lowest path found on which the guest can travel without end, over the defect's lowest form. The highest saddle over the guest's own element is the solution energy plus the barrier. The guest comes from body-centred cubic Ta. A relaxation volume is by how much the defect would swell the crystal at a fixed shape (which the bulk modulus also assumes), and directions are on the conventional cell's three axes.", "known_errors": "Interstitials' barriers in compounds haven't been checked against measurements. In tests, a final mesh 1.6 times as dense moved 9 barriers by 0.01 eV on average (0.4% of their size, and 0.03 eV at most), and 21 vacancies' formation energies by 0.03 eV on average (1.4% of their size, and 0.13 eV at most). Cells of twice the size moved 14 barriers by 0.09 eV on average (3.0% of their size, and 0.39 eV at most), and 12 vacancies' formation energies by 0.07 eV on average (2.3% of their size, and 0.29 eV at most). VASP in our DFT code's place moved 7 barriers by 0.01 eV on average (0.3% of their size, and 0.02 eV at most), and 4 vacancies' formation energies by 0.01 eV on average (0.3% of their size, and 0.02 eV at most). The search can miss a lower path or form. Of 53 routes that a test searched again, twice as hard and with other potentials, 4 ended with a saddle or a resting form over 0.1 eV lower, and 2 with one that much higher, by up to 23% of the barrier. ", "host": {"name": "RhSi", "structure": "MnP type", "space_group": "Pnma (62)", "r²SCAN lattice constants, Å": [5.545, 3.092, 6.376], "r²SCAN bulk modulus, GPa": 218, "supercell": "96 sites, at least 11.26 Å from their images", "formation energy, eV per atom": {"r²SCAN": -0.85, "PBEsol": -0.88, "RPBE": -0.79, "optB86b-vdW": -0.78}, "r²SCAN mean Bader charges, e": {"Rh": -0.81, "Si": 0.81}, "r²SCAN chemical potentials, in eV from the pure elements'": {"Rh-rich": {"Rh": 0.0, "Si": -1.69}, "Si-rich": {"Rh": -1.69, "Si": 0.0}}}, "values": {"migration barrier, eV": {"r²SCAN": 1.16, "PBEsol": 1.39, "RPBE": 1.12, "optB86b-vdW": 1.15}, "solution energy, eV": {"r²SCAN": 3.84, "PBEsol": 3.93, "RPBE": 3.52, "optB86b-vdW": 3.61}, "highest saddle over the guest's own element, eV": {"r²SCAN": 4.99, "PBEsol": 5.33, "RPBE": 4.65, "optB86b-vdW": 4.76}, "directions": "That barrier is for travel along [0 1 0] or any equivalent.", "migration barrier in all three dimensions, eV": {"r²SCAN": 1.54, "PBEsol": 1.76, "RPBE": 1.47, "optB86b-vdW": 1.59}, "with the guest never resting on a host atom's site": {"lowest such form over the lowest of all, eV": {"r²SCAN": 0.43, "PBEsol": 0.67, "RPBE": 0.53, "optB86b-vdW": 0.61}, "migration barrier from that form, eV": {"r²SCAN": 0.73, "PBEsol": 0.72, "RPBE": 0.59, "optB86b-vdW": 0.57}}, "agreement": "r²SCAN, PBEsol, RPBE and optB86b-vdW put the migration barrier from 1.12 to 1.39 eV, a spread of 23% of r²SCAN's value."}, "rates": {"about": "Each is log₁₀ of a rate in s⁻¹, as ν exp(−E/kT) with that functional's energy. ν is 1.9 THz, the frequency in a sine-shaped well of the limiting hop's r²SCAN height, length and mass. That leaves out the entropy and the number of equivalent hops, which can add two or more decades, and an error of 0.1 eV is 0.75 decades at 400 °C.", "one interstitial's passages over the highest saddle": {"100 °C": {"r²SCAN": -3.3, "PBEsol": -6.5, "RPBE": -2.9, "optB86b-vdW": -3.3}, "400 °C": {"r²SCAN": 3.6, "PBEsol": 1.9, "RPBE": 3.9, "optB86b-vdW": 3.7}, "800 °C": {"r²SCAN": 6.9, "PBEsol": 5.7, "RPBE": 7.0, "optB86b-vdW": 6.9}}}, "the lowest form, in r²SCAN": {"form": "The guest is on a site of Rh, 0.27 Å from its centre. Empty or shared site: Si (2.3 Å from the guest). An atom of Rh (2.5 Å from the guest) lies off the sites, 2.24 Å from an atom of Si. An atom of Si (2.8 Å from the guest) lies off the sites, 2.23 Å from an atom of Rh.", "guest's nearest atoms' distances, Å": {"Rh": [2.46, 2.81, 2.85, 2.87, 2.98, 3.17], "Si": [2.53, 2.59, 2.61, 2.67, 2.75, 2.83]}, "guest's Bader charge, e": 1.32, "guest's Bader volume, Å³": 13.3, "guest's moment, μB": 0.0, "relaxation volume, Å³": 26.3, "atoms around the guest (x y z from it, Å)": "Rh -1.74 1.62 -0.64; Si -1.02 -1.42 1.83; Si 1.95 -1.47 -0.87; Si 0.98 0.22 2.41; Si -1.08 1.75 1.70; Si 1.84 1.86 -0.83; Rh 2.73 0.23 0.65; Si -1.59 0.17 -2.34; Rh 0.05 -1.51 -2.42; Rh 0.07 -2.86 0.16; Rh -2.81 -0.10 0.97; Rh 0.10 1.93 -2.52; Rh 0.09 3.42 0.18"}, "the highest saddle, in r²SCAN": {"on a hop in which": "the guest moves 2.04 Å, an atom of Si moves 1.82 Å and an atom of Si moves 1.69 Å", "guest's nearest atoms' distances, Å": {"Rh": [2.38, 2.45, 2.46, 2.61, 2.74, 2.97], "Si": [2.39, 2.45, 2.48, 2.74, 2.85]}, "guest's Bader charge, e": 1.21, "guest's Bader volume, Å³": 11.7, "guest's moment, μB": 0.0, "relaxation volume, Å³": 29.2, "atoms around the guest (x y z from it, Å)": "Rh 1.22 -1.80 -0.96; Si -0.92 -1.68 1.44; Rh 1.16 1.99 -0.82; Si -0.78 2.07 1.06; Rh 1.20 0.18 2.14; Si 0.15 0.17 -2.47; Rh -1.66 -1.58 -1.25; Rh -1.63 1.78 -1.29; Si -2.73 0.14 0.19; Si 2.84 0.14 0.22; Rh -1.61 0.29 2.47"}, "path": {"about": "Energies here are r²SCAN's with the quicker settings, over form A, which is the lowest with the final ones. These hops can be repeated without end, and each round advances the guest by 3.09 Å along [0 1 0] on average.", "forms": {"A": {"energy, eV": 0.0, "form": "The guest is on a site of Rh, 0.27 Å from its centre. Empty or shared site: Si (2.3 Å from the guest). An atom of Rh (2.5 Å from the guest) lies off the sites, 2.24 Å from an atom of Si. An atom of Si (2.8 Å from the guest) lies off the sites, 2.23 Å from an atom of Rh."}, "B": {"energy, eV": 0.44, "form": "The guest is on a site of Si, 0.65 Å from its centre. An atom of Si (2.5 Å from the guest) lies off the sites, 2.3 Å from an atom of Rh."}, "C": {"energy, eV": 0.57, "form": "The guest lies off the sites, 1.25 Å from the nearest. Empty or shared site: Si (1.3 Å from the guest). An atom of Si (2.6 Å from the guest) lies off the sites, 2.23 Å from an atom of Rh."}, "D": {"energy, eV": 0.75, "form": "The guest is on a site of Si, 0.25 Å from its centre. An atom of Si (2.5 Å from the guest) lies off the sites, 2.26 Å from an atom of Si."}}, "hops": [{"from": "B", "to": "C", "in which": "the guest moves 2.04 Å, an atom of Si moves 1.82 Å and an atom of Si moves 1.69 Å", "top, eV": 1.17}, {"from": "C", "to": "D", "in which": "the guest moves 1.19 Å", "top, eV": 0.79}, {"from": "D", "to": "C", "in which": "the guest moves 1.19 Å", "top, eV": 0.79}, {"from": "C", "to": "B", "in which": "the guest moves 1.93 Å, an atom of Si moves 1.92 Å and an atom of Si moves 1.67 Å", "top, eV": 1.1}]}, "run_times": ["r²SCAN relaxation of the perfect supercell, in our DFT code (96 atoms): 36 s on 16 vCPUs (AMD EPYC).", "r²SCAN single points at the full cutoff, on the fine mesh with a search for lower electronic states, and on the coarse mesh, in our DFT code, 9 runs (96 to 97 atoms): 26 to 65 s each on one H100.", "single points in PBEsol, RPBE, optB86b-vdW, in our DFT code, 2 runs (96 to 97 atoms): 8 to 36 s each on one H100.", "relaxations of a reference crystal or molecule in each functional, in our DFT code, 8 runs (1 to 8 atoms): 5 to 69 s each on 8 vCPUs (AMD EPYC).", "a search for forms and paths with the learned potential PET-OMat-S 1.0, which only proposes structures, 2 runs (97 atoms): 998 to 1,286 s each on 8 vCPUs (AMD EPYC).", "a stretch of the search for the lowest path, which is many r²SCAN relaxations and elastic bands, in our DFT code (97 atoms): 556 s on one H100."]}